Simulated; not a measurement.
{"reaction": "SiH(N(CH3)2)3 + CH3 → Si(N(CH3)2)3 + CH4", "what": "Abstraction in the gas: CH3 takes H from Si.", "about": "One reaction of two uncharged molecules in the gas. The first is a precursor for atomic layer or chemical vapour deposition, a fragment of one or the product of its earlier exchanges, and the other a co-reactant, etchant, by-product or radical that it may meet. Such reactions run where doses overlap, and are only analogues of those on a surface. The reaction was listed by rule, so the same pair may react faster in another way, and its molecules may never have been made. Each is taken as a monomer, though some, such as BH3 and many of Al's, dimerise. Formulas show which atoms are joined, and no multiple bonds.", "method": {"program": "PySCF 2.15.1, in Gaussian basis sets with density fitting. Elements beyond Kr have scalar-relativistic core potentials, and lighter ones no relativity.", "search": "The learned potential OrbMol-v2 searched each molecule's shapes, conformers and spins. It sought the path from random guesses with the bonds half made, and by drawing the free molecules together, and followed each saddle down on both sides. Isomers of one complex are taken to interconvert freely.", "structures": "The lowest few forms of each molecule and the lowest path's saddles were relaxed in ωB97X-D3(BJ), in def2-TZVP with def2-SVP on C and H. So were that path's intermediates, and the reactants' complex and the deepest one where the potential binds them by over 34 kJ/mol, in one whole spin. That functional also gave the harmonic vibrations (by finite differences), the dipoles, the Mayer bond orders and the Hirshfeld charges, whose free atoms are spherical, spin-restricted Hartree–Fock ones.", "energies": "Single points on those structures in def2-TZVPD, with no counterpoise correction. ωB97M-V is the main method, and each molecule has the spin that is lowest in it. Open shells are unrestricted, and so is a singlet saddle, pair's complex or molecule with a partly filled d shell, where ωB97X-D3(BJ) finds that lower. Those states were tested for stability only in that functional, from which the others start. The d⁰ molecules of Cr, Ru and Os were tested too, unless a doubt says otherwise, but are taken as open shells only where all four functionals prefer that by 8 kJ/mol or more, since exact exchange favours it. Other singlet molecules are restricted and untested. r²SCAN has no exact exchange, and usually puts barriers too low. Spin–orbit coupling is left out, but for the levels of free O, OH and halogen atoms, which are from separate first-order PBE0 runs in our DFT code.", "thermal_terms": "Ideal gases at 1 bar, of rigid rotors with unscaled harmonic vibrations, each in one conformer. The entropy of modes under about 100 cm⁻¹ is damped by Grimme's formula. All the methods share these terms.", "rates": "Transition-state theory from the free reactants over each saddle, with Eckart's tunnelling. That is in series with their meeting, as hard spheres 5 Å across, and with the products' parting, by detailed balance with such a meeting (or for a single product, with its falling apart at kT/h). They're forward rates, in the limit of high pressure, with any complex in a steady state. An error of 10 kJ/mol changes one eightfold at 300 °C. The shared entropies' error can be tenfold too, and isn't in the spread."}, "known_errors": ["Against measurements on small molecules, ωB97M-V missed three of our five marks. Its reaction enthalpies are off by 7 kJ/mol on average (8%) in 27 cases with no transition metal, which passed, and by 20 (24%) in 14 with one, which missed. Its 16 rates of abstraction are off threefold on average, which passed. Its 12 other rates are off twentyfold, and their changes between like cases by 106%, which missed. The worst are its only two of transition metals: Ti(NMe2)4 with NH3 is ten million times too slow, for no known reason, and Fe(CO)4 with H2, which changes spin, 20,000 times too fast. Its 20 activation energies are off by 7 kJ/mol (42%), which missed. In that order CCSD(T), which lacks that Ti case, is off by 6%, 16%, elevenfold, eightfold and 21%. Four more cases have no calculated rate. Nearly all the rates are of silanes and germanes, and none is of Mo, W, Ru, Rh or Ir, nor of an exchange between centres, a silylation, an addition to an oxo or a transfer of O.", "In 47 random cases with a rate, most of them small, a separate search from other random starts gave one over ten times higher in 1 (2%), by 300,000 times, and over ten times lower in 2.", "DFT refines only the potential's lowest saddle for a stage, unless that fails. "], "molecules": {"SiH(N(CH3)2)3": {"spin": "singlet", "reacting_bonds": ["Si–H 1.49 Å, order 0.97"], "charges_e": ["Si +0.41"], "dipole_D": 1.03, "symmetry_number": 3}, "CH3": {"spin": "doublet", "dipole_D": 0.0, "symmetry_number": 6}, "Si(N(CH3)2)3": {"spin": "doublet", "dipole_D": 1.0, "symmetry_number": 3}, "CH4": {"spin": "singlet", "reacting_bonds": ["C–H 1.10 Å, order 1.00"], "dipole_D": 0.0, "symmetry_number": 12}}, "reaction_enthalpy_at_298_K_kJ_mol": {"ωB97M-V": -37.8, "PW6B95-D3(BJ)": -52.4, "PBE0-D3(BJ)": -51.7, "r²SCAN-D4": -47.1, "range": "14.6 kJ/mol, 31% of their mean size", "signs": "agree"}, "of_which_zero_point_kJ_mol": 14.3, "reaction_entropy_at_298_K_J_mol_K": 11.2, "ωB97M-V_reaction_free_energy_at_1_bar_kJ_mol": {"100 °C": -41.6, "200 °C": -42.1, "300 °C": -42.3, "400 °C": -42.2}, "paths": [{"whole_spin": "doublet", "tries": 200, "path": "The lowest found. A lower one may exist.", "stages": [{"saddle_between": "the reactants' complex and the products' complex, by descents on the potential, whose saddle is like this one", "imaginary_mode_cm-1": "1192i", "enthalpy_over_the_free_reactants_at_298_K_kJ_mol": {"ωB97M-V": 37.7, "PW6B95-D3(BJ)": 23.8, "PBE0-D3(BJ)": 19.1, "r²SCAN-D4": 22.2, "range": "18.6 kJ/mol, 72% of their mean size", "signs": "agree"}, "of_which_zero_point_kJ_mol": 1.0, "entropy_at_298_K_J_mol_K": -119.5, "parting": ["Si–H 1.64 Å, order 0.69"], "forming": ["C–H 1.54 Å, order 0.35"], "charge_on_the_first_reactants_atoms_e": 0.06, "spin_on_them": 0.4, "structure_Å": "C 0.00 0.00 0.00; H -0.65 0.84 0.30; H -0.21 -0.22 -1.06; H 1.05 0.34 0.07; N -0.26 -1.16 0.83; C 0.53 -2.32 0.48; H 0.31 -3.15 1.17; H 0.29 -2.67 -0.55; H 1.61 -2.12 0.52; Si -1.14 -0.97 2.29; H -2.35 0.10 1.97; N -0.24 -0.23 3.55; C 1.12 -0.62 3.84; H 1.76 0.26 4.03; H 1.19 -1.28 4.74; H 1.55 -1.17 2.99; C -0.87 0.56 4.58; H -1.89 0.85 4.27; H -0.30 1.49 4.78; H -0.96 0.02 5.55; N -1.67 -2.55 2.75; C -2.44 -3.36 1.83; H -3.52 -3.39 2.10; H -2.08 -4.40 1.82; H -2.36 -2.96 0.81; C -1.76 -2.98 4.13; H -1.16 -2.32 4.77; H -1.38 -4.01 4.24; H -2.80 -2.97 4.50; C -3.37 1.20 1.64; H -3.62 1.00 0.59; H -4.18 1.02 2.34; H -2.82 2.14 1.80"}]}], "rates": {"°C": [100, 200, 300, 400], "log10_rate_constant_cm3_per_molecule_and_s": {"ωB97M-V": [-17.6, -16.6, -15.9, -15.3], "PW6B95-D3(BJ)": [-15.7, -15.1, -14.6, -14.3], "PBE0-D3(BJ)": [-15.1, -14.6, -14.2, -13.9], "r²SCAN-D4": [-15.5, -14.9, -14.5, -14.1], "range": [2.5, 2.0, 1.7, 1.4]}, "ωB97M-V_log10_chance_per_collision": [-8.4, -7.4, -6.7, -6.3], "ωB97M-V_limited_at_300_°C_by": "a saddle", "ωB97M-V_tunnelling_factor_at_the_highest_saddle": [2.7, 1.8, 1.5, 1.3]}, "run_times": ["search over shapes, conformers and spins, with the learned potential OrbMol-v2, 2 runs (28 to 29 atoms): 83 to 133 s each on 16 vCPUs (AMD EPYC).", "ωB97X-D3(BJ) relaxations and vibrations, and single points in four functionals, in PySCF, 2 runs (28 to 29 atoms): 1,733 to 2,529 s each on 16 vCPUs (AMD EPYC).", "search over shapes, conformers and spins, with the learned potential OrbMol-v2, 2 runs (4 to 5 atoms): 9 to 13 s each on 4 vCPUs (AMD EPYC, Intel Xeon).", "ωB97X-D3(BJ) relaxations and vibrations, and single points in four functionals, in PySCF, 2 runs (4 to 5 atoms): 15 to 17 s each on 4 vCPUs (AMD EPYC).", "search for a reaction's path, with the learned potential OrbMol-v2, 2 runs (33 atoms): 1,412 to 1,573 s each on 16 vCPUs (AMD EPYC).", "ωB97X-D3(BJ) saddle search and vibrations, and single points in four functionals, in PySCF (33 atoms): 3,607 s on 16 vCPUs (AMD EPYC)."]}